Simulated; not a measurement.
{"material": "Pm-3m RuAl(111) on P-3m1 SnS₂(0001)", "family": "metals on semiconductors and insulators", "design": {"substrate": "SnS2", "film": "RuAl", "fit": 1}, "method": "One abrupt interface between two stoichiometric slabs in vacuum, at 0 K, with the film strained to the substrate. Indices are on the axes of each space group's standard setting. Each crystal was relaxed beforehand in r²SCAN+rVV10 in VASP. The learned potential PET-MAD ranked its faces and endings, and with D3 chose the arrangement, and but for magnetic metals and some other magnets set the film's thinning and inner displacements and each slab's far face, which DFT holds as they are. r²SCAN+rVV10 in our DFT code (PAW, 480 eV, dipole correction) relaxed up to 6 Å on each side of the interface, and the same atoms of each slab alone, for up to three pairs of endings. The values are those of the pair with the highest work of separation less the cost of its two cuts, which is the potential's less what the bare slabs gain in DFT. Band edges are those of the unstrained bulk crystals in HSE06, plus any spin–orbit shift from r²SCAN in VASP, lined up by the atoms' potentials in each slab's middle, and followed to the interface along any field there.", "check_against_measurements": {"summary": "The barriers were compared with published measurements on 249 pairs, whatever face was measured and with a pair's two barriers related by its measured gap, and were 0.45 eV off for electrons and 0.53 for holes (root mean square), with the largest misses on wide gaps. Their differences between two substrates under one metal beat predicting none, though for electrons only narrowly without the gaps of over 5 eV, but those between two metals on one substrate didn't: they were 0.44 eV off against 0.38, though 70% of those measured at 0.2 eV or more had the right sign. The works were compared with those of 62 pairs, mostly from liquid drops on ceramics or glass and then raised by 28% (the median by which the solid metals' calculated surface energies exceed their liquids' measured surface tensions), and were 0.76 J/m² too high on average, most of all on nitrides, SiC and diamond, and their differences were worse than predicting none (1.04 against 0.54 J/m²). The dipole is unchecked. Where two metals' barriers were calculated to differ by 0.65 eV or more, the measured difference was typically a third of that, so a ranking of metals is the calculation's, and may not hold in real contacts. The 25 electron barriers that were calculated at 0.6 eV or less, with 1.5 eV or more for holes, were 0.5 eV too low on average. About a fifth of the library was added after this comparison: most of its magnets, ordered alloys and semimetals, every crystal of over 24 atoms, and those with Pr, Nd or a noble gas. Eleven electron barriers with those metals, seven of them Cr's, were then 0.77 eV off, or 0.43 without Cr on BN, which was 2.2 eV too low. Three more were stopped unfinished.", "properties": {"electron barrier": {"bar": "missed, with an error in a change of substrate of 0.63 eV, against a bar of 0.40 and 1.31 for predicting no change", "least_change_taken_as_resolved": "0.65 eV"}, "hole barrier": {"bar": "missed, with an error in a change of substrate of 0.80 eV, against a bar of 0.40 and 1.71 for predicting no change", "least_change_taken_as_resolved": "0.8 eV"}}, "failed": {"a barrier's change between two metals on one substrate": "an error of 0.44 eV, against a bar of 0.40 and 0.38 for predicting no change", "work of separation": "an error in a change of 1.04 J/m², against a bar of 0.45 and 0.54 for predicting no change"}}, "known_limit": "Against measurements of liquid metals on crystals with a gap, this method's works of separation did worse than predicting no change. They are those of ideal, clean faces, and can be many times the measured ones, above all on diamond, SiC and nitrides.", "warnings": ["Nothing tests how far the two crystals would react in time, or whether this interface could be grown. Other faces, endings or oxygen contents can give very different values."], "caution": "Some of these results are doubtful; see the notes after them.", "substrate": {"formula": "SnS2", "space_group": "P-3m1", "lattice_lengths_A": [3.664, 3.664, 5.928], "face": "(0001)", "cells_in_the_ending": 1, "outer_planes_before_relaxing": "S, Sn at 1.5 Å, S at 2.9 Å", "on_the_relaxed_bare_face": "each element's outermost atom lies at a depth of 0.0 Å for S and 1.5 Å for Sn", "hse06_gap_eV": 2.28, "r2scan_rvv10_gap_without_spin_orbit_coupling_eV": 1.69, "spin_orbit_coupling_included": true, "bare_ionisation_energy_eV": 7.31, "bare_electron_affinity_eV": 5.03}, "film": {"formula": "RuAl", "space_group": "Pm-3m", "lattice_lengths_A": [2.979, 2.979, 2.979], "face": "(111)", "cells_in_the_ending": 1, "outer_planes_before_relaxing": "Ru, Al at 0.9 Å, Ru at 1.7 Å, Al at 2.6 Å", "on_the_relaxed_bare_face": "each element's outermost atom lies at a depth of 0.0 Å for Ru and 0.6 Å for Al", "note": "The lattice lengths are the unstrained crystal's, and the bare levels the strained film's.", "bare_work_function_eV": 4.71}, "fit": "3 cells of RuAl(111) on 4 of SnS₂(0001), with [11-2] along [11-20], in 46.5 Å² and 90 atoms; the film is strained by +0.4% and +0.4% in the plane and −0.1% along its normal", "values": {"electron_barrier_eV": 0.14, "hole_barrier_eV": 2.14, "work_of_separation_J_per_m2": 2.27, "shortest_distance_across_A": 2.13, "interface_dipole_eV": -0.45}, "standard_errors": {"electron_barrier_eV": 0.2, "hole_barrier_eV": 0.2, "interface_dipole_eV": 0.2}, "definitions": {"electron_barrier_eV": "The substrate's conduction edge less the Fermi level.", "hole_barrier_eV": "The Fermi level less the substrate's valence edge.", "work_of_separation_J_per_m2": "The energy to part the interface into two relaxed slabs, with the film still strained.", "shortest_distance_across_A": "The shortest distance between an atom of the substrate and one of the film.", "interface_dipole_eV": "How far joining raises the film's levels against the substrate's, from where a common vacuum level puts them.", "standard_errors": "Rough allowances for tied endings, a field in a slab, charge in r²SCAN's bands or a semimetal's gap on the k-mesh. They aren't statistical, and leave out the method's own error."}, "search": ["the learned potential PET-MAD, with D3's dispersion, relaxed 32 placings of 2 pairs of endings, and has a work of separation of 2.37 J/m² for this one", "SnS₂ ends, before relaxing and in one cell of its face, in S, Sn at 1.5 Å, S at 2.9 Å", "RuAl ends, before relaxing and in one cell of its face, in Ru, Al at 0.9 Å, Ru at 1.7 Å, Al at 2.6 Å"], "other_endings": ["in the same DFT with RuAl ending in Al, Ru at 0.9 Å, Al at 1.7 Å, Ru at 2.6 Å, which ranks 0.47 J/m² behind: electron barrier 0.68 eV, hole barrier 1.60 eV, dipole −1.05 eV and work of separation 1.83 J/m², with a bare work function of 4.65 eV for RuAl and Al–S nearest across (its joined cell's furthest atom, of S, moved 1.39 Å; less sure, for a rearranged joined cell and the start of a reaction or of mixing)"], "bonding": "shortest distance across 2.13 Å (Ru–S, the film's atom first); contacts within 1.17 times their covalent radii and 0.7 Å of both atoms' shortest: Ru–S 15.1 per nm² at 2.13–2.41 Å, Al–S 6.5 per nm² at 2.49–2.56 Å, Ru–Sn 2.2 per nm² at 2.65 Å", "structure": {"cell_A": [[7.328, 0.0, 0.0], [-3.664, 6.346, 0.0], [0.0, 0.0, 48.0]], "symbols": "S Sn S S Sn S S Sn S S Sn S S Sn S S Sn S S Sn S S Sn S S Sn S S Sn S S Sn S S Sn S S Sn S S Sn S S Sn S S Sn S Al Ru Al Ru Al Ru Al Ru Al Ru Al Ru Al Ru Al Ru Al Ru Al Ru Al Ru Al Ru Al Ru Al Ru Al Ru Al Ru Al Ru Al Ru Al Ru Al Ru Al Ru", "substrate_atoms": 48, "positions_from_the_learned_potential_A": [[1.83, 1.06, 7.34], [0.0, 0.0, 8.8], [-0.0, 2.12, 10.26], [1.83, 1.06, 13.26], [0.0, 0.0, 14.72], [0.0, 2.12, 16.19], [1.83, 1.06, 19.19], [0.0, 0.0, 20.65], [0.0, 2.12, 22.12], [1.85, 1.07, 25.04], [-3.62, 6.32, 26.46], [-0.09, 2.12, 27.92], [0.0, 4.23, 7.34], [-1.83, 3.18, 8.8], [-1.83, 5.29, 10.26], [0.0, 4.23, 13.26], [-1.83, 3.17, 14.72], [-1.83, 5.29, 16.19], [0.0, 4.23, 19.19], [-1.83, 3.17, 20.65], [-1.83, 5.29, 22.12], [-0.02, 4.23, 25.03], [5.43, 3.16, 26.41], [-1.96, 5.21, 28.33], [5.5, 1.06, 7.34], [3.67, 0.0, 8.8], [3.66, 2.12, 10.26], [5.5, 1.06, 13.26], [3.66, 0.0, 14.72], [3.66, 2.12, 16.19], [5.5, 1.06, 19.19], [3.66, 0.0, 20.65], [3.66, 2.12, 22.12], [5.51, 1.03, 25.01], [0.02, 6.34, 26.39], [3.7, 2.29, 28.35], [3.67, 4.23, 7.34], [1.83, 3.18, 8.8], [1.83, 5.29, 10.26], [3.66, 4.23, 13.26], [1.83, 3.17, 14.72], [1.83, 5.29, 16.19], [3.66, 4.23, 19.19], [1.83, 3.17, 20.65], [1.83, 5.29, 22.12], [3.64, 4.24, 24.96], [1.82, 3.21, 26.5], [2.01, 5.2, 28.36], [1.29, 0.01, 40.66], [0.07, 2.13, 39.96], [-1.15, 4.25, 39.06], [1.29, 0.01, 38.2], [0.07, 2.13, 37.37], [-1.15, 4.24, 36.5], [1.29, 0.01, 35.65], [0.06, 2.13, 34.86], [-1.15, 4.24, 33.91], [1.31, 0.01, 33.08], [0.03, 2.13, 32.46], [-1.1, 4.18, 31.28], [-2.3, 6.24, 30.59], [3.71, 0.03, 29.16], [4.96, 2.13, 40.66], [3.74, 4.24, 39.96], [6.18, 0.01, 39.06], [4.95, 2.13, 38.2], [3.73, 4.24, 37.37], [6.18, 0.01, 36.5], [4.95, 2.13, 35.65], [3.74, 4.25, 34.79], [6.18, 0.01, 33.91], [4.91, 2.12, 33.08], [3.74, 4.25, 32.22], [6.22, 0.08, 31.28], [4.98, 2.1, 30.57], [0.29, 2.1, 30.02], [1.29, 4.25, 40.66], [3.74, 0.01, 39.96], [2.51, 2.13, 39.06], [1.29, 4.24, 38.2], [3.73, 0.01, 37.37], [2.51, 2.13, 36.5], [1.29, 4.24, 35.65], [3.73, 0.01, 34.78], [2.5, 2.13, 33.92], [1.31, 4.26, 33.08], [3.74, 0.01, 32.16], [2.44, 2.12, 31.24], [1.29, 4.37, 30.6], [3.72, 4.21, 29.65]], "relaxed_positions_A": [[1.83, 1.06, 7.34], [0.0, 0.0, 8.8], [-0.0, 2.12, 10.26], [1.83, 1.06, 13.26], [0.0, 0.0, 14.72], [0.0, 2.12, 16.19], [1.83, 1.06, 19.19], [0.0, 0.0, 20.65], [0.0, 2.12, 22.12], [1.88, 1.07, 25.09], [-3.62, 6.3, 26.51], [-0.06, 2.11, 27.89], [0.0, 4.23, 7.34], [-1.83, 3.18, 8.8], [-1.83, 5.29, 10.26], [0.0, 4.23, 13.26], [-1.83, 3.17, 14.72], [-1.83, 5.29, 16.19], [0.0, 4.23, 19.19], [-1.83, 3.17, 20.65], [-1.83, 5.29, 22.12], [0.0, 4.26, 25.08], [5.42, 3.19, 26.47], [-1.96, 5.19, 28.36], [5.5, 1.06, 7.34], [3.67, 0.0, 8.8], [3.66, 2.12, 10.26], [5.5, 1.06, 13.26], [3.66, 0.0, 14.72], [3.66, 2.12, 16.19], [5.5, 1.06, 19.19], [3.66, 0.0, 20.65], [3.66, 2.12, 22.12], [5.5, 1.03, 25.06], [0.02, 6.35, 26.39], [3.68, 2.3, 28.38], [3.67, 4.23, 7.34], [1.83, 3.18, 8.8], [1.83, 5.29, 10.26], [3.66, 4.23, 13.26], [1.83, 3.17, 14.72], [1.83, 5.29, 16.19], [3.66, 4.23, 19.19], [1.83, 3.17, 20.65], [1.83, 5.29, 22.12], [3.64, 4.24, 24.97], [1.86, 3.22, 26.54], [2.03, 5.2, 28.4], [1.3, 0.01, 40.7], [0.07, 2.12, 40.0], [-1.15, 4.24, 39.09], [1.29, 0.01, 38.24], [0.07, 2.12, 37.4], [-1.15, 4.24, 36.54], [1.29, 0.01, 35.69], [0.06, 2.13, 34.88], [-1.15, 4.24, 33.94], [1.32, -0.01, 33.11], [0.04, 2.13, 32.49], [-1.1, 4.15, 31.3], [-2.3, 6.24, 30.63], [3.7, 0.01, 29.04], [4.96, 2.13, 40.7], [3.74, 4.24, 40.0], [6.18, 0.01, 39.09], [4.96, 2.12, 38.24], [3.74, 4.24, 37.4], [6.18, 0.01, 36.54], [4.96, 2.12, 35.69], [3.74, 4.24, 34.81], [6.18, 0.02, 33.94], [4.9, 2.12, 33.1], [3.74, 4.25, 32.26], [6.24, 0.09, 31.31], [4.95, 2.1, 30.59], [0.24, 2.11, 30.01], [1.3, 4.24, 40.7], [3.74, 0.01, 40.0], [2.52, 2.13, 39.09], [1.29, 4.24, 38.24], [3.74, 0.01, 37.4], [2.51, 2.12, 36.54], [1.29, 4.24, 35.69], [3.74, 0.01, 34.79], [2.49, 2.13, 33.95], [1.3, 4.27, 33.11], [3.74, 0.01, 32.2], [2.4, 2.14, 31.27], [1.3, 4.38, 30.63], [3.72, 4.21, 29.7]], "largest_force_eV_per_A": 0.042}, "notes_on_the_results": {"warnings": ["The Fermi level has reached r²SCAN's own conduction band, whose carriers hold it back, so the barriers are less sure. The edges are read just behind the relaxed atoms."]}, "run_times": ["structure search with the learned potential PET-MAD and D3 (90 atoms): 137 s on 16 vCPUs (AMD EPYC).", "r²SCAN+rVV10 potentials and edges of a bulk crystal in our DFT code (3 atoms): 4 s on 16 vCPUs (AMD EPYC).", "HSE06 band edges of a bulk crystal in our DFT code (3 atoms): 7 s on 16 vCPUs (Intel Xeon).", "r²SCAN+rVV10 relaxation of a slab in our DFT code, 5 runs (42 to 90 atoms): 50 to 558 s each on 16 vCPUs (AMD EPYC, Intel Xeon).", "r²SCAN+rVV10 single point of a slab in our DFT code, 5 runs (42 to 90 atoms): 41 to 388 s each on 16 vCPUs (AMD EPYC)."]}